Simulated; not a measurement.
{"formula": "Pd2Pt5Al", "space_group": "I4/mmm", "property": "orbital make-up of the electronic states", "method": {"name": "r²SCAN, with Löwdin's projections of the states", "program": "our DFT code", "known_error": "In our tests on 61 crystals, our DFT code and VASP agreed within 0.05 eV on a centre and 1 point on a share nine times in ten, but another choice of orbitals often changes a share by 10 to 60% of itself, and typically moves a centre by 0.1 eV, or by 0.3 for an early metal's d and 0.7 for a metal's p."}, "notes": ["Our DFT code projects the states on free atoms' orbitals, made orthogonal by Löwdin's method, and our own script averages over energy, so counts and shares are approximate.", "A shell's centre is the mean energy of the middle 80% of its filled states, over all its element's atoms, and its marks are the means around their 10% and 90% points. Its count includes its share of the bonds, so a formally empty shell has one too.", "Energies are from the Fermi level, and states are counted down to −12 eV, or −17 for Al 3p. A shell may have gaps between its marks, so its centre is a mean and needn't be a level. Weight in a distant band can pull a mark far out, and the centre too.", "Densities of states are of both spins, and are converged to about 5%, except beside narrow peaks and in dips. Those at the Fermi level are averaged over about 0.1 eV, so beside a steep edge they take in its tail.", "The rest of the states lies in shells that aren't named, such as most elements' outer s, or in no orbital, as between the atoms. Most metals' empty p shells aren't projected on, so their neighbours' counts and shares take in part of that weight.", "These states are calculated without spin–orbit coupling, which would split Pt 5d."], "caution": "The crystal's structure or ground state is in some doubt; see the notes after the results.", "values": {"filled_shells": {"Pd 4d": {"electrons_per_atom": 9.3, "centre_eV": -2.67, "lower_mark_eV": -5.1, "upper_mark_eV": -0.7}, "Pt 5d": {"electrons_per_atom": 8.9, "centre_eV": -3.53, "lower_mark_eV": -6.1, "upper_mark_eV": -1.0}, "Al 3p": {"electrons_per_atom": 2.1, "centre_eV": -5.2, "lower_mark_eV": -7.9, "upper_mark_eV": -1.7}}, "states_at_the_fermi_level_per_eV_per_atom": 0.87, "mean_states_per_eV_per_atom_in_ranges_from_the_fermi_level": {"−1.5 to 0 eV": 1.17, "−0.3 to 0 eV": 0.83, "0 to 0.3 eV": 0.9, "0 to 1.5 eV": 0.45}, "shares_at_the_fermi_level_percent": {"Pt 5d": 65, "Pd 4d": 27, "Al 3p": 1, "the rest": 7}, "states_at_the_fermi_level_per_eV_per_atom_of_its_element": {"Pd 4d": 0.92, "Pt 5d": 0.91, "Al 3p": 0.073}}, "structure": {"cell": {"a": 3.916, "c": 15.545}, "sites": [["Pd", "4e", 0, 0, 0.2464], ["Pt", "2a", 0, 0, 0], ["Pt", "8g", 0, 0.5, 0.1205], ["Al", "2b", 0, 0, 0.5]], "relaxed_in": "r²SCAN", "starting_structure": "a guess, made by putting other elements into another crystal's structure, and relaxing or resizing it with learned potentials"}, "ground_state": {"method": "r²SCAN", "program": "our DFT code", "energy_above_hull_meV_per_atom": 0, "magnetic_order": "none"}, "notes_on_the_results": {"notes": ["Within 1.5 eV of the Fermi level the density of states, per eV and atom and averaged over about 0.1 eV, is highest (1.47) at −1.30 eV. Within 1.5 eV of the Fermi level it is lowest (0.26) at +0.65 eV.", "The remaining notes are on the crystal's structure and ground state.", "Learned potentials relaxed some other structures of this formula and put them higher, and DFT didn't calculate them, so one may still be lower."]}, "run_times": {"this_property": ["Our DFT code, r²SCAN single point with density of states (8 atoms, 9×9×9 k-mesh, 17×17×17 k-mesh for the density of states): 19 s on 16 vCPUs (AMD EPYC)."]}}